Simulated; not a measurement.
{"formula": "Sc5Rh6In", "space_group": "Immm", "property": "plasma frequency and Fermi velocity", "method": {"name": "r²SCAN", "program": "The DFT code and BoltzTraP2 26.3.1", "known_error": "In our tests on 28 metals, its plasma frequencies missed the measured ones by 13% in the median and were mostly too high, most of all in the magnets Fe and FeSn, at 1.7 and 2.6 times the measured."}, "notes": ["BoltzTraP2 interpolated the bands from 3306 irreducible k-points. The sums over the Fermi surface are at 300 K, without spin–orbit coupling. The plasma frequency is Drude's, unscreened. All electrons are taken to have one mean free path λ, which isn't calculated. Correlations that make electrons heavier are left out."], "values": {"plasma_frequency_eV": 3.21, "rms_fermi_velocity_1e5_m_per_s": 5.28, "resistivity_times_mean_free_path_1e-16_ohm_m2": 26.8, "lowest_plasma_frequency_eV": 3.03, "highest_plasma_frequency_eV": 3.44, "resistivity_times_mean_free_path_along_best_axis_1e-16_ohm_m2": 23.7, "resistivity_times_mean_free_path_along_worst_axis_1e-16_ohm_m2": 30.3}, "structure": {"cell": {"a": 4.525, "b": 6.442, "c": 13.545}, "sites": [["Sc", "2a", 0, 0, 0], ["Sc", "4i", 0, 0, 0.3392], ["Sc", "4j", 0.5, 0, 0.1691], ["Rh", "4h", 0, 0.2589, 0.5], ["Rh", "8l", 0, 0.2462, 0.1685], ["In", "2d", 0.5, 0, 0.5]], "relaxed_in": "r²SCAN", "starting_structure": "a guess, made by putting other elements into another crystal's structure, and relaxing or resizing it with learned potentials"}, "ground_state": {"method": "r²SCAN", "program": "dft", "energy_above_hull_meV_per_atom": 7, "magnetic_order": "none"}, "notes_on_the_results": {"notes": ["The plasma frequency is 3.44 eV along b, 3.16 along c and 3.03 along a, with a root mean square of 3.21. On their own k-mesh, these sums have 0.23 states per eV and atom at the Fermi level.", "The resistivity times λ is 23.7 × 10⁻¹⁶ Ω m² along b, 27.3 along c and 30.3 along a, with a harmonic mean of 26.8."]}, "run_times": {"this_property": ["r²SCAN single point with band energies, 13 runs (12 atoms, 240 k-points): from 10 s (bands at 77 k-points) to 32 s (bands at 320 k-points) on 16 vCPUs (AMD EPYC), summing to 5.0 min.", "BoltzTraP2, band interpolation and Boltzmann transport, 4 runs (12 atoms, 6 bands): from 4 s (77 irreducible k-points) to 9 s (1,178 irreducible k-points) on 4 vCPUs, summing to 25 s.", "BoltzTraP2, band interpolation and Boltzmann transport (12 atoms, 6 bands, 3,306 irreducible k-points): 33 s on 32 vCPUs (Intel Xeon).", "Together these used 99 vCPU-minutes."]}}